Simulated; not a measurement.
{"material": "P6₃/mmc WSe₂(0001) on I-42d AgAlTe₂(103)", "family": "junctions of semiconductors and insulators", "design": {"substrate": "AgAlTe2", "film": "WSe2", "fit": 1}, "method": "One abrupt interface between two stoichiometric slabs in vacuum, at 0 K, with the film strained to the substrate. Indices are on the axes of each space group's standard setting. Each crystal was relaxed beforehand in r²SCAN+rVV10 in VASP. The learned potential PET-MAD ranked its faces and endings, and with D3 chose the arrangement, and but for magnetic metals and some other magnets set the film's thinning and inner displacements and each slab's far face, which DFT holds as they are. r²SCAN+rVV10 in our DFT code (PAW, 480 eV, dipole correction) relaxed up to 6 Å on each side of the interface, and the same atoms of each slab alone, for up to three pairs of endings. The values are those of the pair with the highest work of separation less the cost of its two cuts, which is the potential's less what the bare slabs gain in DFT. Band edges are those of the unstrained bulk crystals in HSE06, plus any spin–orbit shift from r²SCAN in VASP, lined up by the atoms' potentials in each slab's middle, and followed to the interface along any field there.", "check_against_measurements": {"summary": "The valence offsets were compared with published measurements on 103 pairs, whatever face was measured, and the conduction offsets on 40, many of them derived from measured gaps. They were 0.91 and 0.93 eV off (root mean square). Half of the valence offsets were within 0.38 eV, but 19 missed by over 1 eV, and the worst by 3.9 eV. Sorted afterwards, those with a face that is said to be made neutral by a partly filled plane, or with a warning of a field, did no better than predicting no change, and those with a gap of over 6 eV were about 1.2 eV off. The work and the dipole are unchecked. About a fifth of the library was added after this comparison: most of its magnets, ordered alloys and semimetals, every crystal of over 24 atoms, and those with Pr, Nd or a noble gas.", "properties": {"valence offset": {"bar": "missed, with a mean error in a change of 0.92 eV, against a bar of 0.35 and 1.76 for predicting no change", "least_change_taken_as_resolved": "0.95 eV"}, "conduction offset": {"bar": "missed, with a mean error in a change of 0.70 eV, against a bar of 0.35 and 1.42 for predicting no change", "least_change_taken_as_resolved": "0.95 eV"}}}, "known_limit": "Our DFT code often warns that a k-mesh, which is shifted off Γ, lacks the crystal's symmetry. For 107 bulk crystals with that warning, the HSE06 gaps were within 0.1 eV of VASP's. Its effect on the slabs is untested.", "warnings": ["Nothing tests how far the two crystals would react in time, or whether this interface could be grown. Other faces, endings or oxygen contents can give very different values."], "caution": "Some of these results are doubtful; see the notes after them.", "substrate": {"formula": "AgAlTe2", "space_group": "I-42d", "lattice_lengths_A": [6.338, 6.338, 12.03], "face": "(103)", "cells_in_the_ending": 1, "outer_planes_before_relaxing": "Ag, Te at 0.4 Å, Ag at 0.8 Å, Te at 1.2 Å", "on_the_relaxed_bare_face": "each element's outermost atom lies at a depth of 0.0 Å for Te, 1.0 Å for Ag and 2.0 Å for Al", "hse06_gap_eV": 1.96, "r2scan_rvv10_gap_without_spin_orbit_coupling_eV": 1.71, "spin_orbit_coupling_included": true, "bare_ionisation_energy_eV": 5.67, "bare_electron_affinity_eV": 3.71}, "film": {"formula": "WSe2", "space_group": "P6_3/mmc", "lattice_lengths_A": [3.299, 3.299, 13.083], "face": "(0001)", "cells_in_the_ending": 1, "outer_planes_before_relaxing": "Se, W at 1.7 Å", "on_the_relaxed_bare_face": "each element's outermost atom lies at a depth of 0.0 Å for Se and 1.7 Å for W", "note": "The lattice lengths are the unstrained crystal's, and the bare levels the strained film's.", "hse06_gap_eV": 1.42, "r2scan_rvv10_gap_without_spin_orbit_coupling_eV": 1.12, "spin_orbit_coupling_included": true, "bare_ionisation_energy_eV": 4.97, "bare_electron_affinity_eV": 3.56}, "fit": "8 cells of WSe₂(0001) on 1 of AgAlTe₂(103), with [11-20] along [010], in 71.3 Å² and 144 atoms; the film is strained by −1.6% and −4.0% in the plane and +1.8% along its normal", "values": {"valence_offset_eV": 0.32, "conduction_offset_eV": -0.23, "work_of_separation_J_per_m2": 0.22, "shortest_distance_across_A": 2.82, "interface_dipole_eV": -0.38, "alignment": "straddling (type I), with the lower conduction edge in WSe₂ and the higher valence edge in WSe₂"}, "standard_errors": {}, "definitions": {"valence_offset_eV": "The film's valence edge less the substrate's.", "conduction_offset_eV": "The film's conduction edge less the substrate's.", "work_of_separation_J_per_m2": "The energy to part the interface into two relaxed slabs, with the film still strained.", "shortest_distance_across_A": "The shortest distance between an atom of the substrate and one of the film.", "interface_dipole_eV": "How far joining raises the film's levels against the substrate's, from where a common vacuum level puts them."}, "search": ["the learned potential PET-MAD, with D3's dispersion, relaxed 32 placings of 2 pairs of endings, and has a work of separation of 0.26 J/m² for this one", "AgAlTe₂ ends, before relaxing and in one cell of its face, in Ag, Te at 0.4 Å, Ag at 0.8 Å, Te at 1.2 Å", "WSe₂ ends, before relaxing and in one cell of its face, in Se, W at 1.7 Å"], "other_endings": ["in the same DFT with AgAlTe₂ ending in Te, Al at 0.5 Å, Te at 0.9 Å, Al at 1.3 Å, which ranks 0.05 J/m² behind: valence offset +1.04 eV, conduction offset +0.49 eV, dipole +0.02 eV and work of separation 0.18 J/m², with a bare ionisation energy of 6.00 eV for AgAlTe₂ and Se–Te nearest across (its joined cell's furthest atom, of Al, moved 0.86 Å)"], "bonding": "shortest distance across 2.82 Å (Se–Ag, the film's atom first); contacts within 1.17 times their covalent radii and 0.7 Å of both atoms' shortest: Se–Ag 1.4 per nm² at 2.82 Å", "structure": {"cell_A": [[6.338, 0.0, 0.0], [-3.169, 11.25, 0.0], [0.0, 0.0, 60.48]], "symbols": "Te Al Te Al Te Ag Te Ag Te Al Te Al Te Ag Te Ag Te Al Te Al Te Ag Te Ag Te Al Te Al Te Ag Te Ag Te Al Te Al Te Ag Te Ag Te Al Te Al Te Ag Te Ag Se W Se Se W Se Se W Se Se W Se Se W Se Se W Se Se W Se Se W Se Se W Se Se W Se Se W Se Se W Se Se W Se Se W Se Se W Se Se W Se Se W Se Se W Se Se W Se Se W Se Se W Se Se W Se Se W Se Se W Se Se W Se Se W Se Se W Se Se W Se Se W Se Se W Se Se W Se Se W Se", "substrate_atoms": 48, "positions_from_the_learned_potential_A": [[-1.69, 10.5, 6.97], [-0.58, 8.83, 8.36], [-1.46, 6.38, 8.0], [-0.39, 4.5, 9.38], [4.73, 2.26, 9.13], [0.26, 0.03, 9.28], [1.46, 9.2, 9.94], [3.27, 7.07, 10.21], [1.72, 4.79, 10.79], [3.19, 2.6, 11.21], [1.68, 0.52, 11.64], [0.03, 9.66, 12.07], [-1.59, 7.63, 12.54], [0.0, 5.36, 12.91], [4.62, 3.22, 13.34], [0.0, 1.08, 13.76], [1.58, 10.07, 14.12], [3.17, 8.04, 14.61], [1.71, 5.9, 15.03], [3.17, 3.75, 15.46], [1.58, 1.72, 15.95], [-0.0, 10.72, 16.3], [-1.71, 8.57, 16.73], [-0.0, 6.43, 17.15], [4.75, 4.18, 17.5], [0.0, 2.15, 18.0], [4.88, 0.0, 18.42], [3.17, 9.11, 18.84], [1.58, 7.08, 19.34], [3.17, 4.82, 19.69], [1.46, 2.68, 20.11], [3.17, 0.54, 20.54], [-1.58, 9.54, 20.89], [-0.0, 7.5, 21.39], [-1.46, 5.36, 21.81], [0.04, 3.24, 22.24], [4.79, 1.19, 22.67], [3.2, 10.18, 23.15], [1.48, 7.99, 23.51], [3.51, 5.94, 24.18], [1.65, 3.74, 24.24], [3.23, 1.66, 24.72], [-1.48, 10.81, 25.32], [-0.51, 8.43, 25.11], [-1.68, 6.78, 26.55], [-0.55, 4.39, 25.82], [4.38, 2.3, 26.89], [0.1, 0.61, 27.3], [0.58, 9.83, 53.51], [2.16, 8.88, 51.81], [0.57, 9.83, 50.11], [2.15, 8.88, 46.78], [0.57, 9.83, 45.08], [2.15, 8.88, 43.38], [0.56, 9.82, 40.11], [2.15, 8.87, 38.41], [0.56, 9.82, 36.71], [2.14, 8.86, 33.37], [0.55, 9.8, 31.67], [2.13, 8.84, 29.97], [2.16, 7.02, 53.51], [3.74, 6.07, 51.81], [2.16, 7.02, 50.11], [3.74, 6.07, 46.78], [2.15, 7.02, 45.08], [3.74, 6.07, 43.38], [2.15, 7.01, 40.11], [3.73, 6.06, 38.41], [2.15, 7.01, 36.71], [3.72, 6.05, 33.38], [2.13, 6.99, 31.68], [3.71, 6.03, 30.0], [-2.59, 9.83, 53.51], [-1.01, 8.88, 51.81], [-2.59, 9.83, 50.11], [-1.02, 8.88, 46.78], [-2.6, 9.83, 45.08], [-1.02, 8.88, 43.38], [-2.61, 9.82, 40.11], [-1.02, 8.87, 38.41], [-2.61, 9.82, 36.71], [-1.04, 8.86, 33.37], [-2.62, 9.8, 31.66], [-1.03, 8.85, 29.97], [-1.01, 7.02, 53.51], [0.57, 6.07, 51.81], [-1.01, 7.02, 50.11], [0.57, 6.07, 46.78], [-1.02, 7.02, 45.08], [0.57, 6.07, 43.38], [-1.02, 7.01, 40.11], [0.56, 6.06, 38.41], [-1.02, 7.01, 36.71], [0.55, 6.05, 33.39], [-1.03, 6.99, 31.68], [0.55, 6.04, 29.98], [0.58, 4.2, 53.51], [2.16, 3.26, 51.81], [0.57, 4.21, 50.11], [2.15, 3.26, 46.78], [0.57, 4.2, 45.08], [2.15, 3.26, 43.38], [0.56, 4.19, 40.11], [2.15, 3.25, 38.41], [0.56, 4.19, 36.71], [2.14, 3.22, 33.39], [0.56, 4.18, 31.7], [2.14, 3.24, 29.98], [3.75, 4.2, 53.51], [5.33, 3.26, 51.81], [3.74, 4.21, 50.11], [5.32, 3.26, 46.78], [3.74, 4.2, 45.08], [5.32, 3.26, 43.38], [3.73, 4.19, 40.11], [5.32, 3.25, 38.41], [3.73, 4.19, 36.71], [5.31, 3.22, 33.38], [3.71, 4.18, 31.7], [5.32, 3.25, 30.02], [5.33, 1.39, 53.51], [0.57, 0.45, 51.81], [5.33, 1.4, 50.11], [0.57, 0.45, 46.78], [5.32, 1.39, 45.08], [0.57, 0.45, 43.38], [5.32, 1.38, 40.11], [0.56, 0.44, 38.41], [5.32, 1.38, 36.71], [0.55, 0.41, 33.37], [5.3, 1.36, 31.67], [0.55, 0.42, 29.97], [2.16, 1.39, 53.51], [3.74, 0.45, 51.81], [2.16, 1.4, 50.11], [3.74, 0.45, 46.78], [2.15, 1.39, 45.08], [3.74, 0.45, 43.38], [2.15, 1.38, 40.11], [3.73, 0.44, 38.41], [2.15, 1.38, 36.71], [3.72, 0.41, 33.37], [2.13, 1.37, 31.67], [3.72, 0.41, 29.98]], "relaxed_positions_A": [[-1.69, 10.5, 6.97], [-0.58, 8.83, 8.36], [-1.46, 6.38, 8.0], [-0.39, 4.5, 9.38], [4.73, 2.26, 9.13], [0.26, 0.03, 9.28], [1.46, 9.2, 9.94], [3.27, 7.07, 10.21], [1.72, 4.79, 10.79], [3.19, 2.6, 11.21], [1.68, 0.52, 11.64], [0.03, 9.66, 12.07], [-1.59, 7.63, 12.54], [0.0, 5.36, 12.91], [4.62, 3.22, 13.34], [0.0, 1.08, 13.76], [1.58, 10.07, 14.12], [3.17, 8.04, 14.61], [1.71, 5.9, 15.03], [3.17, 3.75, 15.46], [1.58, 1.72, 15.95], [0.0, 10.72, 16.3], [-1.71, 8.57, 16.73], [0.0, 6.43, 17.15], [4.75, 4.18, 17.5], [0.0, 2.15, 18.0], [4.88, 0.0, 18.42], [3.17, 9.11, 18.84], [1.58, 7.08, 19.34], [3.17, 4.82, 19.69], [1.46, 2.68, 20.11], [3.17, 0.54, 20.54], [-1.58, 9.54, 20.89], [0.0, 7.5, 21.39], [-1.46, 5.36, 21.81], [0.05, 3.24, 22.25], [4.79, 1.18, 22.67], [3.2, 10.19, 23.14], [1.48, 7.99, 23.52], [3.53, 5.91, 24.18], [1.64, 3.74, 24.27], [3.24, 1.67, 24.73], [-1.47, 10.8, 25.29], [-0.51, 8.41, 25.11], [-1.7, 6.77, 26.55], [-0.59, 4.37, 25.8], [4.33, 2.31, 26.93], [0.07, 0.64, 27.21], [0.58, 9.81, 53.46], [2.16, 8.86, 51.76], [0.58, 9.81, 50.06], [2.15, 8.86, 46.73], [0.57, 9.81, 45.03], [2.15, 8.86, 43.33], [0.56, 9.8, 40.06], [2.15, 8.85, 38.36], [0.56, 9.8, 36.66], [2.14, 8.86, 33.38], [0.55, 9.79, 31.68], [2.13, 8.84, 29.98], [2.16, 7.0, 53.46], [3.74, 6.05, 51.76], [2.16, 7.0, 50.06], [3.74, 6.05, 46.73], [2.15, 7.0, 45.03], [3.74, 6.05, 43.33], [2.15, 6.99, 40.06], [3.73, 6.04, 38.36], [2.15, 6.99, 36.66], [3.72, 6.04, 33.4], [2.13, 6.99, 31.69], [3.72, 6.03, 30.0], [-2.59, 9.81, 53.46], [-1.01, 8.86, 51.76], [-2.59, 9.81, 50.06], [-1.02, 8.86, 46.73], [-2.6, 9.81, 45.03], [-1.02, 8.86, 43.33], [-2.6, 9.8, 40.06], [-1.02, 8.85, 38.36], [-2.61, 9.8, 36.66], [-1.04, 8.85, 33.38], [-2.62, 9.79, 31.67], [-1.03, 8.84, 29.98], [-1.01, 7.0, 53.46], [0.58, 6.05, 51.76], [-1.01, 7.0, 50.06], [0.57, 6.05, 46.73], [-1.02, 7.0, 45.03], [0.57, 6.05, 43.33], [-1.02, 6.99, 40.06], [0.56, 6.04, 38.36], [-1.02, 6.99, 36.66], [0.55, 6.05, 33.4], [-1.03, 6.98, 31.69], [0.55, 6.03, 29.99], [0.58, 4.18, 53.46], [2.16, 3.24, 51.76], [0.58, 4.19, 50.06], [2.15, 3.24, 46.73], [0.57, 4.18, 45.03], [2.15, 3.24, 43.33], [0.56, 4.17, 40.06], [2.15, 3.23, 38.36], [0.56, 4.17, 36.66], [2.14, 3.22, 33.41], [0.56, 4.18, 31.72], [2.13, 3.24, 30.0], [3.75, 4.18, 53.46], [5.33, 3.24, 51.76], [3.74, 4.19, 50.06], [5.32, 3.24, 46.73], [3.74, 4.18, 45.03], [5.32, 3.24, 43.33], [3.73, 4.17, 40.06], [5.32, 3.23, 38.36], [3.73, 4.17, 36.66], [5.31, 3.22, 33.4], [3.72, 4.17, 31.71], [5.32, 3.25, 30.02], [5.33, 1.37, 53.46], [0.58, 0.43, 51.76], [5.33, 1.38, 50.06], [0.57, 0.43, 46.73], [5.32, 1.37, 45.03], [0.57, 0.43, 43.33], [5.32, 1.36, 40.06], [0.56, 0.42, 38.36], [5.32, 1.36, 36.66], [0.55, 0.41, 33.37], [5.3, 1.36, 31.68], [0.55, 0.42, 29.98], [2.16, 1.37, 53.46], [3.74, 0.43, 51.76], [2.16, 1.38, 50.06], [3.74, 0.43, 46.73], [2.15, 1.37, 45.03], [3.74, 0.43, 43.33], [2.15, 1.36, 40.06], [3.73, 0.42, 38.36], [2.15, 1.36, 36.66], [3.72, 0.41, 33.38], [2.14, 1.37, 31.68], [3.72, 0.41, 29.99]], "largest_force_eV_per_A": 0.038}, "notes_on_the_results": {"warnings": ["Alone, the slab of AgAlTe₂ has rearranged, moving an atom of Ag by 1.3 Å. Its bare levels are that slab's, and the work is measured against it."]}, "run_times": ["structure search with the learned potential PET-MAD and D3 (144 atoms): 191 s on 16 vCPUs (AMD EPYC).", "r²SCAN+rVV10 potentials and edges of a bulk crystal in our DFT code, 2 runs (6 to 8 atoms): 5 to 6 s each on 16 vCPUs (AMD EPYC).", "HSE06 band edges of a bulk crystal in our DFT code, 2 runs (6 to 8 atoms): 15 to 17 s each on 16 vCPUs (AMD EPYC).", "r²SCAN+rVV10 relaxation of a slab in our DFT code, 5 runs (48 to 144 atoms): 78 to 1,196 s each on 16 vCPUs (Intel Xeon).", "r²SCAN+rVV10 single point of a slab in our DFT code, 5 runs (48 to 144 atoms): 43 to 522 s each on 16 vCPUs (AMD EPYC, Intel Xeon)."]}